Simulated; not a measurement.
{"film": "amorphous InGaZnO₄", "defect": "one H in an oxygen vacancy", "series": "Single H atoms in oxygen vacancies in amorphous InGaZnO₄, from site to site", "method": "Plane-wave PAW DFT in our DFT code, at the one k-point (¼, ¼, ¼) and at the film's own fixed lattice. r²SCAN found the structures, with the middle of a smooth cutoff at 330 eV in the searches and then at 540 eV. HSE06, DD-PBE0 and HISS are single points at those structures, at 510 eV. DD-PBE0 has 1/ε∞ = 0.276 of exact exchange, by the film's calculated ε∞, and HISS is a double range-separated hybrid. An even number of electrons was relaxed without spin, and then tested for a lower magnetic state in r²SCAN, but in the hybrids only at saddles with a narrow gap. \"HSE06, relaxed\" is no single point, but has each structure converged again in HSE06. At each charge DFT relaxed starting structures about the site, and for a full shell that stayed there a learned potential proposed more. The lowest form at the site was taken, which needn't be the lowest in the cell. Where hops were searched, it then settled, step by step, into any lower minimum that it reaches with its electrons kept, either over less than 0.2 eV or, if that minimum is no hop away, by a way no higher than its lowest hop. Values are for the settled form unless they say otherwise. Only forms with the H on metal were searched, and a hydroxyl beside trapped electrons may lie lower. Further electrons count as the defect's if a metal within 4.2 Å of the H has a good share of them, so their trap may be a new bond beside it. Some starts at −1 moved metals or an O by 1 to 3 Å to make room for one, and how fast such a form arises is unknown. The learned potential followed up only the first round of those starts, and only where that gave a new or lower form. A hop moves an O or H by over 1.5 Å to another site, or changes what an H is bonded to. It keeps any trapped electrons at every minimum and saddle on its way, and in r²SCAN has a barrier back of at least 0.15 eV. Its barrier is r²SCAN's highest saddle over the start, with no zero-point energy or correction for images. Where it has several, those within 0.1 eV of that one were tested too, and some lower ones, as where its prefactor is large. Its rate adds the waiting time over any of them that lengthens the wait by a quarter or more in some method. An untested one may still be the slowest. A rate is along that one way, and counts no time in any minimum but the start. A hop's end may fall further. A single hop may be undone, so these aren't the activation energies of diffusion. Climbing-image nudged elastic bands (NEBs) ran towards the likeliest neighbouring minima. A saddle was sought at each hump, and any that converged was relaxed down both sides, until saddles, or NEBs with no hump, joined the two ends, or a few rounds had run. The lowest hops found are given, with each sort of end in turn. Rates are from harmonic transition-state theory with quantum modes and no thermal expansion, times Skodje and Truhlar's tunnelling factor for a parabolic barrier. A prefactor is one saddle's rate divided by exp(−barrier/kT), so it includes the zero-point energy, which the barrier leaves out. Every method's rate has r²SCAN's prefactor, in which any other mode within 15 cm⁻¹ of zero counts as 15. The modes are the whole cell's, at the lower cutoff. Structures and charges are r²SCAN's. In, Ga and Zn count as bonded to O within 2.65, 2.35 and 2.5 Å, and to H within 2.45, 2.2 and 2.25. A bond to O is broken or made if it passes that by 0.15 Å on both sides. Coordinates are in Å from the O, the vacant site, the H or the middle of two H.", "film's_making": "The film is modelled by 8 cubic, periodic and stoichiometric cells of 168 atoms, with no surface and no hydrogen of their own. A learned potential cooled each from a melt, at 10 K/ps from 1,900 to 700 K, at no pressure. r²SCAN relaxed the cells to zero pressure, though a cube keeps a shear stress of about 1 GPa, and aged them: it put a vacancy (neutral, and +2) or a proton at each O, or a hydride beside each metal atom, relaxed, undid that and relaxed again, and kept any form that was over 0.04 eV lower with no O–O or metal–metal bond. A wider search can still find lower ones. A sputtered or ALD film isn't made so, and its structure may differ.", "known_errors": "At 34 sites r²SCAN's search was repeated with twice the effort and another seed. Of their 50 lowest barriers, 37 stayed within 0.05 eV. The rest moved by a median of 24%, and three several-fold, mostly as the defect began in another form. At the full cutoff and with opposite finite differences, 12 hops' r²SCAN prefactors moved by 0.08 of a decade (root mean square; 20%), but the harmonic approximation itself wasn't tested. Converged again in cells eight times as large, in r²SCAN at the lower cutoff, 61 barriers moved by 0.10 eV (root mean square; 12% of their mean), and most where the defect rearranges the film widely. Nine more had saddles whose filled level lay over r²SCAN's conduction edge or within 0.3 eV of it, and at least four of those ionised. Even with their electrons kept at the defect, the nine fell by 25% on average (17% in HSE06 at those structures), and two by over 75%. At the same structures, 31 r²SCAN barriers differed in VASP by 0.05 eV (root mean square; 6%). Against the RPA at the same structures, 36 barriers of defects with H were on average 12% lower in r²SCAN, and 7 to 8% in HSE06 and DD-PBE0, while HISS's scattered by 12%. For 24 of bare vacancies, the root mean square difference was 5% in HSE06 and DD-PBE0, 10% in r²SCAN and 14% in HISS.", "lab_check": "We found no measured barrier or rate that is known to be this defect's, so these values are unchecked. Models of films' anneals and transistors' drift that were built on like calculations have missed their tests against measurements.", "cell": {"atoms": "In24 Ga24 Zn24 O96", "side_Å": 12.96, "film's_density_g/cm³": 5.84}, "site": "cell 4, site 102 (Ga2Zn2), an O that was chosen at random, apart from its cell's others", "charges": [{"charge": "+1", "start": {"vacant_O_site_in_the_perfect_film": {"its_metals_(and_how_many_O_each_has)": "Ga at 1.88 Å (4 O), Zn at 1.94 Å (4 O), Zn at 2.07 Å (4 O), Ga at 2.08 Å (5 O)", "Bader_charge_e": -1.31, "electron's_potential_energy_over_the_mean_at_O_eV": -0.59}, "hydrogen_is": "H on metal", "hydrogen": [{"nearest_O_Å": 2.613, "its_metals": "Ga at 1.61 Å (3 O), Zn at 1.83 Å (3 O)", "Bader_charge_e": -0.44}]}, "search": "51 relaxations at neighbouring places, 49 NEBs and 54 saddles", "ionising": "It can give electrons to the conduction band, as it becomes a hydroxyl. In r²SCAN the lowest such way found has its top 2.58 eV over the start. That is only an upper bound, and has no rate, since the band lies well over its true edge at this k-point.", "hops": [{"hop": "from H on metal to a hydroxyl", "saddles_on_the_way": 1, "H_moves_Å": [2.09], "film's_change": {"furthest_move": "Ga by 0.59 Å", "move_over_0.5_Å": "1 Ga and 1 O", "bonds_broken": "1 Ga–O"}, "saddle": {"its_unstable_mode_moves_most": "H", "hydrogen": [{"nearest_O_Å": 1.371, "next_O_Å": 2.68, "between_those_O_Å": 3.24, "nearest_O's_metals": "Ga at 1.87 Å (4 O), Zn at 2.03 Å (4 O)", "its_metals": "Zn at 1.88 Å (3 O), Ga at 1.94 Å (3 O)", "Bader_charge_e": 0.02}], "atoms_within_3.5_Å_of_the_moving_H_xyz": "H 0.00 0.00 0.00; O -0.06 -0.06 -1.37; Zn -0.26 1.57 1.01; Ga 0.37 -1.00 1.62; Zn -0.03 -2.05 -0.94; O 1.35 -2.24 0.57; O -1.41 2.31 -0.39; Ga 1.25 0.88 -2.30; Ga -2.29 1.22 -1.54; O -1.66 -2.52 -0.14; O 1.22 2.84 0.66; O 1.67 -0.41 2.85; O -0.78 1.57 2.90; O 2.87 1.12 -1.56", "imaginary_wavenumber_cm⁻¹": 1264}, "end": {"hydrogen_is": "a hydroxyl", "hydrogen": [{"nearest_O_Å": 0.994, "next_O_Å": 1.68, "between_those_O_Å": 2.64, "nearest_O's_metals": "Ga at 1.91 Å (4 O), Zn at 2.03 Å (4 O), Zn at 2.28 Å (4 O)", "Bader_charge_e": 0.61}], "trapped_electrons": {"of_the_highest_filled_level": "Ga with 3 O has 24% (and gains 0.74 e), Zn with 3 O has 18% (and gains 0.36 e)", "closest_of_those_metals": "Ga–Zn at 2.51 Å, against 3.28 in the perfect film"}}, "end_over_the_start_eV": {"r²SCAN": 0.53, "HSE06": 0.5, "DD-PBE0": 0.54, "HISS": 0.72, "HSE06, relaxed": 0.49}, "barrier_eV": {"r²SCAN": 1.12, "HSE06": 1.16, "DD-PBE0": 1.21, "HISS": 1.42, "HSE06, relaxed": 1.16}, "barrier's_range_across_methods": {"eV": 0.29, "percent_of_their_mean": 24}, "zero-point_change_eV": -0.08, "rates": {"100 °C": {"prefactor_THz": 520.0, "log10_of_the_rate_per_second": {"r²SCAN": -0.5, "HSE06": -1.0, "DD-PBE0": -1.6, "HISS": -4.4, "HSE06, relaxed": -1.0}, "range_in_decades": 4.0, "H's_rate_over_D's": 4.1}, "250 °C": {"prefactor_THz": 160.0, "log10_of_the_rate_per_second": {"r²SCAN": 3.4, "HSE06": 3.0, "DD-PBE0": 2.6, "HISS": 0.5, "HSE06, relaxed": 3.0}, "range_in_decades": 2.8, "H's_rate_over_D's": 2.3}, "400 °C": {"prefactor_THz": 100.0, "log10_of_the_rate_per_second": {"r²SCAN": 5.6, "HSE06": 5.3, "DD-PBE0": 5.0, "HISS": 3.4, "HSE06, relaxed": 5.3}, "range_in_decades": 2.2, "H's_rate_over_D's": 1.9}}}, {"hop": "H moves among the metals", "saddles_on_the_way": 1, "H_moves_Å": [3.94], "film's_change": {"furthest_move": "O by 1.40 Å", "move_over_0.5_Å": "5 O and 1 Zn", "bonds_broken": "1 In–O and 2 Zn–O", "bonds_made": "1 Ga–O and 3 Zn–O"}, "saddle": {"its_unstable_mode_moves_most": "H", "hydrogen": [{"nearest_O_Å": 2.354, "its_metals": "Ga at 1.57 Å (3 O), Zn at 2.25 Å (4 O)", "Bader_charge_e": -0.42}], "atoms_within_3.5_Å_of_the_moving_H_xyz": "H 0.00 0.00 0.00; Ga 0.47 1.49 -0.17; Zn -1.67 -1.09 -1.05; O -0.28 -2.29 -0.48; O -0.89 1.12 1.95; Zn 0.03 -0.38 2.60; O 1.26 1.47 -1.81; In 1.63 -1.95 -1.17; O -1.73 0.39 -2.24; O 1.66 2.19 1.04; Zn -2.71 0.50 1.47; O -0.56 3.18 0.07; Zn -0.24 1.26 -3.01; O -3.22 -1.05 0.43; O 2.03 -2.61 0.92", "imaginary_wavenumber_cm⁻¹": 47}, "end": {"hydrogen_is": "H on metal", "hydrogen": [{"nearest_O_Å": 2.463, "its_metals": "In at 1.90 Å (5 O), Ga at 2.08 Å (4 O), Zn at 2.15 Å (3 O), Zn at 2.22 Å (4 O)", "Bader_charge_e": -0.5}]}, "end_over_the_start_eV": {"r²SCAN": 0.95, "HSE06": 0.93, "DD-PBE0": 0.94, "HISS": 1.09, "HSE06, relaxed": 0.92}, "barrier_eV": {"r²SCAN": 1.36, "HSE06": 1.37, "DD-PBE0": 1.38, "HISS": 1.48, "HSE06, relaxed": 1.37}, "barrier's_range_across_methods": {"eV": 0.12, "percent_of_their_mean": 8}, "zero-point_change_eV": -0.02, "rates": {"100 °C": {"prefactor_THz": 5.3, "log10_of_the_rate_per_second": {"r²SCAN": -5.7, "HSE06": -5.7, "DD-PBE0": -6.0, "HISS": -7.2, "HSE06, relaxed": -5.8}, "range_in_decades": 1.6, "H's_rate_over_D's": 1.1}, "250 °C": {"prefactor_THz": 5.0, "log10_of_the_rate_per_second": {"r²SCAN": -0.4, "HSE06": -0.5, "DD-PBE0": -0.6, "HISS": -1.5, "HSE06, relaxed": -0.5}, "range_in_decades": 1.1, "H's_rate_over_D's": 1.0}, "400 °C": {"prefactor_THz": 4.8, "log10_of_the_rate_per_second": {"r²SCAN": 2.5, "HSE06": 2.5, "DD-PBE0": 2.3, "HISS": 1.6, "HSE06, relaxed": 2.4}, "range_in_decades": 0.9, "H's_rate_over_D's": 1.0}}}, {"hop": "H moves among the metals", "saddles_on_the_way": 3, "H_moves_Å": [2.24], "film's_change": {"furthest_move": "O by 2.27 Å", "move_over_0.5_Å": "7 O, 3 Zn and 2 Ga", "bonds_broken": "1 In–O, 3 Ga–O and 4 Zn–O", "bonds_made": "1 In–O, 3 Ga–O and 5 Zn–O"}, "saddle": {"its_unstable_mode_moves_most": "H", "hydrogen": [{"nearest_O_Å": 2.213, "its_metals": "Ga at 1.69 Å (4 O), Zn at 1.83 Å (3 O), Zn at 2.15 Å (4 O)", "Bader_charge_e": -0.44}], "atoms_within_3.5_Å_of_the_moving_H_xyz": "H 0.00 0.00 0.00; Ga 0.47 -1.10 1.19; Zn 0.50 1.72 0.38; Zn 0.75 -1.52 -1.33; O 0.74 0.59 2.00; O 0.51 0.26 -2.19; O -0.74 -2.25 -0.20; O 1.98 -1.88 0.34; O -0.67 2.54 -0.91; Ga -1.44 1.38 -2.09; O -2.60 0.09 -1.61; O -2.69 1.50 1.05; O -0.03 -2.09 2.66; Zn -1.77 1.29 2.62; In -2.43 -1.94 -1.47", "imaginary_wavenumber_cm⁻¹": 112}, "end": {"hydrogen_is": "H on metal", "hydrogen": [{"nearest_O_Å": 2.532, "its_metals": "Zn at 1.68 Å (3 O), Zn at 1.88 Å (4 O)", "Bader_charge_e": -0.44}]}, "end_over_the_start_eV": {"r²SCAN": 1.05, "HSE06": 1.16, "DD-PBE0": 1.16, "HISS": 1.31, "HSE06, relaxed": 1.17}, "barrier_eV": {"r²SCAN": 1.4, "HSE06": 1.48, "DD-PBE0": 1.48, "HISS": 1.6, "HSE06, relaxed": 1.49}, "barrier's_range_across_methods": {"eV": 0.2, "percent_of_their_mean": 13}, "zero-point_change_eV": -0.04, "other_saddles_that_slow_it": [{"over_r²SCAN's_highest_eV": {"r²SCAN": -0.19, "HSE06": -0.16, "DD-PBE0": -0.13, "HISS": -0.03}, "imaginary_wavenumber_cm⁻¹": 123, "zero-point_change_eV": -0.06, "prefactor_THz": {"100 °C": 24.0, "250 °C": 17.0, "400 °C": 15.0}}], "rates": {"100 °C": {"prefactor_THz": 120.0, "log10_of_the_rate_per_second": {"r²SCAN": -4.9, "HSE06": -6.0, "DD-PBE0": -6.0, "HISS": -8.1, "HSE06, relaxed": -6.0}, "range_in_decades": 3.2, "H's_rate_over_D's": 1.0}, "250 °C": {"prefactor_THz": 110.0, "log10_of_the_rate_per_second": {"r²SCAN": 0.5, "HSE06": -0.3, "DD-PBE0": -0.4, "HISS": -2.1, "HSE06, relaxed": -0.3}, "range_in_decades": 2.6, "H's_rate_over_D's": 1.0}, "400 °C": {"prefactor_THz": 110.0, "log10_of_the_rate_per_second": {"r²SCAN": 3.4, "HSE06": 2.8, "DD-PBE0": 2.7, "HISS": 1.3, "HSE06, relaxed": 2.7}, "range_in_decades": 2.1, "H's_rate_over_D's": 1.1}}, "notes": ["Its rates, and H's over D's (in r²SCAN), count the other saddle given too, while the barrier and the prefactor beside them are those of r²SCAN's highest alone. A height over it is from single points at both saddles, as the search left them, with spin tested only at a narrow gap. Relaxed HSE06 takes HSE06's."]}]}], "note_on_the_runs": "A run of rough relaxations has up to four, with the time of all and the steps of the longest.", "run_times": ["rough r²SCAN relaxations of a search, in our DFT code, 18 runs (168 atoms): 326 to 702 s each on 8 vCPUs (AMD EPYC, Intel Xeon).", "rough r²SCAN bands, with their saddles and descents, in our DFT code, 49 runs (168 atoms): 117 to 2,324 s each on 8 vCPUs (AMD EPYC, Intel Xeon).", "r²SCAN saddle search and single point, in our DFT code, 4 runs (168 atoms): 281 to 383 s each on 8 vCPUs (AMD EPYC).", "single points in HSE06, DD-PBE0, HISS, with the search for lower states, in our DFT code, 6 runs (168 atoms): 38 to 56 s each on one H200.", "HSE06 saddle search and single point, in our DFT code, 3 runs (168 atoms): 31 to 38 s each on one H200.", "r²SCAN relaxation and single point, in our DFT code, 3 runs (168 atoms): 243 to 266 s each on 8 vCPUs (AMD EPYC).", "HSE06 relaxation and single point, in our DFT code, 3 runs (168 atoms): 21 to 23 s each on one H200.", "the whole cell's rough r²SCAN force constants, by finite differences, in our DFT code, 4 runs (168 atoms): 172 to 267 s each on one H200.", "the whole cell's rough r²SCAN force constants, by finite differences, in our DFT code (168 atoms): 193 s on one H100.", "single points in r²SCAN, HSE06, DD-PBE0, HISS, with the search for lower states, in our DFT code, 2 runs (168 atoms): 47 to 58 s each on one H100."]}